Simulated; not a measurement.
{"film": "amorphous InGaZnO₄ of low density (4.75 g/cm³)", "defect": "an added O₂ molecule", "method": "Plane-wave PAW DFT in our DFT code, at the one k-point (¼, ¼, ¼) and at the film's own fixed lattice. r²SCAN found the structures, with the middle of a smooth cutoff at 330 eV in the searches and then at 540 eV. HSE06, DD-PBE0 and HISS are single points at those structures, at 510 eV. DD-PBE0 has 1/ε∞ = 0.337 of exact exchange, by the film's calculated ε∞, and HISS is a double range-separated hybrid. An even number of electrons was relaxed without spin, and then tested for a lower magnetic state in r²SCAN, but not in the hybrids. \"HSE06, relaxed\" is no single point, but has each structure converged again in HSE06. At each charge DFT relaxed starting structures about the site. Where a first round of those gave a form of the wanted sort, with an even number of electrons, a learned potential proposed more. The lowest form of that sort was taken, which needn't be the lowest in the cell. Where hops were searched, it then settled, step by step, into any lower minimum that it reaches with its charge kept, either over less than 0.2 eV or, if that minimum is no hop away, by a way no higher than its lowest hop. The film wasn't annealed about it. The two added O stay bonded: as a molecule at 0, a superoxide at −1 and a peroxide at −2. Unlike other even forms, the molecule was relaxed with spin, as a triplet, and has to keep at least 1.4 of its spin of 2 on its own atoms. Two separate added O may lie lower, and so may the charge −4, as two oxide ions. The first starts lay within about 3.5 Å of the chosen O, and were followed wherever they relaxed to. No dispersion correction was added, which would lower a molecule's energy in the film. Its turning and rattling are treated as harmonic vibrations, which is crude in a wide void. A hop moves the defect by over 1.5 Å, or changes which anions are bonded to each other. It keeps its charge all the way, and in r²SCAN has a barrier back of at least 0.15 eV. Ways on which the charge leaves for a band weren't aimed at, and don't count. A hop may only cross the void that it's in, and leaving that can take several times as much, so the lowest doesn't show how mobile it is. It starts beside its cell's widest void, so the barriers to leaving that are probably higher than those between narrower places. Only the triplet's moves to other voids were aimed at, and at most sites only to those in which the molecule has at least 1.6 of its spin. That shuts out narrow voids, and any where it shares its spin with the film's O. A way counts if it keeps 1.4 at every minimum, though it may have less at a saddle. Splitting, or bonding to the film's O as a singlet, may be easier. A hop's barrier is r²SCAN's highest saddle over the start, with no zero-point energy or correction for images. Where it has several, those within 0.1 eV of that one were tested too, and some lower ones, as where its prefactor is large. Its rate adds the waiting time over any of them that lengthens the wait by a quarter or more in some method. An untested one may still be the slowest. A rate is along that one way, and counts no time in any minimum but the start. A hop's end may fall further. A single hop may be undone, so these aren't the activation energies of diffusion. Rates are from harmonic transition-state theory with quantum modes and no thermal expansion, times Skodje and Truhlar's tunnelling factor for a parabolic barrier. A prefactor is one saddle's rate divided by exp(−barrier/kT), so it includes the zero-point energy, which the barrier leaves out. Every method's rate has r²SCAN's prefactor, in which any other mode within 15 cm⁻¹ of zero counts as 15. A hop is a site's lowest of its sort in r²SCAN, even where the defect would sooner ionise. A site has no value where none of that sort was converged, and may have none where its search suggests a lower one, so those that have one needn't be typical. Nor has it one in a method in which the hop is shallow, with a filled level at its start or a counted saddle over the conduction edge or within 0.3 eV of it. Of a site's hops that end with the same sort of bonds among anions, only the lowest counts, and none does where a lower way was left unjoined. Two sites that lead to one form and hop count once. Each quantity is over the sites that have it in all the methods shown, if there are at least four, and a method that lacks over a fifth of its sites isn't shown. Any groups are by the metals about the defect's anion at the start.", "film's_making": "The film is modelled by 8 cubic, periodic and stoichiometric cells of 168 atoms, with no surface and no hydrogen of their own. A learned potential cooled each from a melt, at 10 K/ps from 1,900 to 700 K, in a swollen box that it then released, which left it less dense, with wider voids. r²SCAN relaxed the cells to zero pressure, though a cube keeps a shear stress of about 1 GPa, and aged them: it put a vacancy (neutral, and +2) or a proton at each O, or a hydride beside each metal atom, relaxed, undid that and relaxed again, and kept any form that was over 0.04 eV lower with no O–O or metal–metal bond. A wider search can still find lower ones. A sputtered or ALD film isn't made so, and its structure may differ.", "known_errors": {"hops": "At 14 sites of seven such defects in two compositions, r²SCAN's search was repeated with about twice the starts and paths. Two, of F and Cl in an O's place, found lower starts and hadn't ended. Of the others' 14 lowest barriers, eight stayed within 0.05 eV, and six fell, by 3 to 23%, so a lower hop is often missed. Converged again in cells four times as large, in r²SCAN at the lower cutoff, 13 barriers moved by 0.06 eV (root mean square; 4% of their mean), and one of them by about 20%. Another, which moves 26 atoms, didn't converge there. At the same structures, 94 r²SCAN barriers, none of them O₂'s, differed in VASP by 0.05 eV (root mean square; 4% of their mean), and the oxide ion's by 9%. Against the RPA at the same structures, 131 barriers of F, Cl, N₂ and the oxide ion differed by 8% in r²SCAN, 4% in HSE06, 5% in DD-PBE0 and 14% in HISS (root mean squares, over their mean of 1.3 eV). These defects' prefactors weren't tested, and nor was the harmonic approximation."}, "lab_check": {"hops": "We know of no measured barrier or rate that is surely this defect's, so these values are unchecked."}, "density_g/cm³": 4.75, "sites": "8 in 8 cells, each an O that was chosen beside its cell's widest void", "of_which_are_in_a_lower_form_of_their_cell,_to_which_the_defect_led,_and_needn't_be_typical": 1, "sites_at_which_a_hop_was_found,_by_charge": "none"}